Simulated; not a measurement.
{"series": "Vacancies, alone or with a guest, diffusing along the coincidence interface of RuAl(110) with Ti(0001)", "what_changes": "the moving element", "about": "These values are gathered from the members' own records, and the series may have further members that aren't given here. A pair of members is compared in the methods that have both. The methods disagree on it if two put it in opposite orders, each by more than any stated margin, and it's otherwise too close to tell if one is within that margin. Signs are counted likewise. A percentage is null where the mean size is within the margin. Agreement between methods doesn't show that they're right.", "quantities": [{"quantity": "migration barrier in the easiest direction, in eV", "methods_and_checks": ["r²SCAN forms and saddles in the DFT code, from a learned potential's search, with the other methods as single points on those structures, scaled to their own lattices. They're at 0 K, with one defect in a small periodic cell. Each migration barrier counts from the lowest state in its own cell, so an interface that binds the mover can have a higher one than the crystal and still carry more. A migration barrier leaves out the cost of forming the defect. Antisites weren't sought beside a guest, while one of the host's own defects stands for any small group that was found with that atom less or more. Guests weren't tried inside the liner or cap. This sort missed its lab check, of activation energies along wires' interfaces. Differences between liners or caps were off by 0.39 eV, or 128% of their measured size. Real liners and caps are often amorphous, and ours are crystals."], "members": [{"member": "the Al vacancy", "note": "At the interface its lowest form is Ru on Al and an empty site of Ru, which in r²SCAN is 1.27 eV under the lowest listed one with no antisite. In the perfect crystal its lowest form is Ru on Al and an empty site of Ru, which in r²SCAN is 0.76 eV under the lowest listed one with no antisite. For the Al vacancy, at the interface: the host can rebuild around it into a structure that is 1.31 eV lower in r²SCAN, at the relaxations' settings. That was set aside, so its forms here are only metastable, and a route through rebuilt ones might have a lower top.", "r²SCAN": 2.73, "PBEsol": 2.67, "RPBE": 2.42}, {"member": "S in place of Ru, with one Ru vacancy", "note": "In the perfect crystal its lowest form is Al on Ru, S on Al and an empty site of Ru, which in r²SCAN is 0.98 eV under the lowest listed one with no antisite. For S in place of Ru, with one Ru vacancy, at the interface: the host can rebuild around it into a structure that is 1.09 eV lower in r²SCAN, at the relaxations' settings. That was set aside, so its forms here are only metastable, and a route through rebuilt ones might have a lower top. For S in place of Ru, with one Ru vacancy, at the interface: its route along [001] passes a form with an atom on another element's site, and such routes weren't sought systematically.", "r²SCAN": 3.53, "PBEsol": 3.25, "RPBE": 3.28}, {"member": "Cl in place of Ru, with one Ru vacancy", "note": "For Cl in place of Ru, with one Ru vacancy, at the interface: the host can rebuild around it into a structure that is 0.33 eV lower in r²SCAN, at the relaxations' settings. That was set aside, so its forms here are only metastable, and a route through rebuilt ones might have a lower top.", "r²SCAN": 3.53, "PBEsol": 3.37, "RPBE": 3.19}, {"member": "the Ru vacancy", "r²SCAN": 2.04, "PBEsol": 2.16, "RPBE": 1.92}], "agreement": {"margin": 0.05, "all methods": {"on_each_member's_sign": {"agree": 4, "disagree": 0}, "on_each_pair's_order": {"agree": 5, "disagree": 1}}, "PBEsol against r²SCAN": {"on_each_member's_sign": {"agree": 4, "disagree": 0}, "on_each_pair's_order": {"agree": 5, "disagree": 0, "too_close_to_tell": 1}, "mean_difference": -0.095, "mean_absolute_difference_as_percent_of_the_mean_size": 5.2, "mean_absolute_difference_in_changes_between_members_as_percent_of_their_mean_size": 24.7}, "RPBE against r²SCAN": {"on_each_member's_sign": {"agree": 4, "disagree": 0}, "on_each_pair's_order": {"agree": 5, "disagree": 0, "too_close_to_tell": 1}, "mean_difference": -0.255, "mean_absolute_difference_as_percent_of_the_mean_size": 8.6, "mean_absolute_difference_in_changes_between_members_as_percent_of_their_mean_size": 13.7}}}, {"quantity": "segregation energy of the lowest state, in eV (negative where it's bound)", "methods_and_checks": [{"for": ["the Al vacancy", "the Ru vacancy"], "about": "r²SCAN forms and saddles in the DFT code, from a learned potential's search, with the other methods as single points on those structures, scaled to their own lattices. They're at 0 K, with one defect in a small periodic cell. Each migration barrier counts from the lowest state in its own cell, so an interface that binds the mover can have a higher one than the crystal and still carry more. A migration barrier leaves out the cost of forming the defect. Antisites weren't sought beside a guest, while one of the host's own defects stands for any small group that was found with that atom less or more. Guests weren't tried inside the liner or cap. This sort missed its lab check, of activation energies along wires' interfaces. Differences between liners or caps were off by 0.39 eV, or 128% of their measured size. Real liners and caps are often amorphous, and ours are crystals. "}, {"for": ["S in place of Ru, with one Ru vacancy", "Cl in place of Ru, with one Ru vacancy"], "about": "r²SCAN forms and saddles in the DFT code, from a learned potential's search, with the other methods as single points on those structures, scaled to their own lattices. They're at 0 K, with one defect in a small periodic cell. Each migration barrier counts from the lowest state in its own cell, so an interface that binds the mover can have a higher one than the crystal and still carry more. A migration barrier leaves out the cost of forming the defect. Antisites weren't sought beside a guest, while one of the host's own defects stands for any small group that was found with that atom less or more. Guests weren't tried inside the liner or cap. This sort missed its lab check, of activation energies along wires' interfaces. Differences between liners or caps were off by 0.39 eV, or 128% of their measured size. Real liners and caps are often amorphous, and ours are crystals. The perfect crystal's energy, from which a segregation energy counts, is corrected to a cell of 432 sites, by r²SCAN's change there, in every method. "}], "members": [{"member": "the Al vacancy", "note": "At the interface its lowest form is Ru on Al and an empty site of Ru, which in r²SCAN is 1.27 eV under the lowest listed one with no antisite. In the perfect crystal its lowest form is Ru on Al and an empty site of Ru, which in r²SCAN is 0.76 eV under the lowest listed one with no antisite. For the Al vacancy, at the interface: the host can rebuild around it into a structure that is 1.31 eV lower in r²SCAN, at the relaxations' settings. That was set aside, so its forms here are only metastable, and a route through rebuilt ones might have a lower top. For the Al vacancy, in the perfect crystal: the final single point at its lowest form is magnetic, which lowers it by 0.44 eV in r²SCAN, 0.11 eV in PBEsol and 0.19 eV in RPBE, and it wasn't relaxed in that state. For the Al vacancy, in the perfect crystal: the final single point at its highest point in any direction is magnetic, which lowers it by 0.10 eV in r²SCAN, and it wasn't relaxed in that state.", "r²SCAN": -0.77, "PBEsol": -0.85, "RPBE": -0.8}, {"member": "S in place of Ru, with one Ru vacancy", "note": "In the perfect crystal its lowest form is Al on Ru, S on Al and an empty site of Ru, which in r²SCAN is 0.98 eV under the lowest listed one with no antisite. For S in place of Ru, with one Ru vacancy, at the interface: the host can rebuild around it into a structure that is 1.09 eV lower in r²SCAN, at the relaxations' settings. That was set aside, so its forms here are only metastable, and a route through rebuilt ones might have a lower top. For S in place of Ru, with one Ru vacancy, at the interface: its route along [001] passes a form with an atom on another element's site, and such routes weren't sought systematically. For S in place of Ru, with one Ru vacancy, in the perfect crystal: its lowest form has an atom on another element's site, and might come apart. Such forms weren't sought systematically, so other cells may have one that was missed. In r²SCAN, at the relaxations' settings, it lies 0.37 eV under the lowest relaxed form with none, from which its barriers would be that much lower. For S in place of Ru, with one Ru vacancy, in the perfect crystal: its route in any direction passes a form with an atom on another element's site, and such routes weren't sought systematically.", "r²SCAN": -1.06, "PBEsol": -1.08, "RPBE": -1.13}, {"member": "Cl in place of Ru, with one Ru vacancy", "note": "For Cl in place of Ru, with one Ru vacancy, at the interface: the host can rebuild around it into a structure that is 0.33 eV lower in r²SCAN, at the relaxations' settings. That was set aside, so its forms here are only metastable, and a route through rebuilt ones might have a lower top.", "r²SCAN": -1.65, "PBEsol": -1.69, "RPBE": -1.45}, {"member": "the Ru vacancy", "r²SCAN": -0.15, "PBEsol": -0.18, "RPBE": -0.15}], "agreement": {"margin": 0.05, "all methods": {"on_each_member's_sign": {"agree": 4, "disagree": 0}, "on_each_pair's_order": {"agree": 6, "disagree": 0}}, "PBEsol against r²SCAN": {"on_each_member's_sign": {"agree": 4, "disagree": 0}, "on_each_pair's_order": {"agree": 6, "disagree": 0}, "mean_difference": -0.0425, "mean_absolute_difference_as_percent_of_the_mean_size": 4.7, "mean_absolute_difference_in_changes_between_members_as_percent_of_their_mean_size": 4.0}, "RPBE against r²SCAN": {"on_each_member's_sign": {"agree": 4, "disagree": 0}, "on_each_pair's_order": {"agree": 6, "disagree": 0}, "mean_difference": 0.025, "mean_absolute_difference_as_percent_of_the_mean_size": 8.3, "mean_absolute_difference_in_changes_between_members_as_percent_of_their_mean_size": 17.5}}}, {"quantity": "migration barrier in the easiest direction less the perfect crystal's, in eV", "methods_and_checks": ["r²SCAN forms and saddles in the DFT code, from a learned potential's search, with the other methods as single points on those structures, scaled to their own lattices. They're at 0 K, with one defect in a small periodic cell. Each migration barrier counts from the lowest state in its own cell, so an interface that binds the mover can have a higher one than the crystal and still carry more. A migration barrier leaves out the cost of forming the defect. Antisites weren't sought beside a guest, while one of the host's own defects stands for any small group that was found with that atom less or more. Guests weren't tried inside the liner or cap. This sort missed its lab check, of activation energies along wires' interfaces. Differences between liners or caps were off by 0.39 eV, or 128% of their measured size. Real liners and caps are often amorphous, and ours are crystals."], "members": [{"member": "the Al vacancy", "note": "At the interface its lowest form is Ru on Al and an empty site of Ru, which in r²SCAN is 1.27 eV under the lowest listed one with no antisite. In the perfect crystal its lowest form is Ru on Al and an empty site of Ru, which in r²SCAN is 0.76 eV under the lowest listed one with no antisite. For the Al vacancy, at the interface: the host can rebuild around it into a structure that is 1.31 eV lower in r²SCAN, at the relaxations' settings. That was set aside, so its forms here are only metastable, and a route through rebuilt ones might have a lower top. For the Al vacancy, in the perfect crystal: the final single point at its lowest form is magnetic, which lowers it by 0.44 eV in r²SCAN, 0.11 eV in PBEsol and 0.19 eV in RPBE, and it wasn't relaxed in that state. For the Al vacancy, in the perfect crystal: the final single point at its highest point in any direction is magnetic, which lowers it by 0.10 eV in r²SCAN, and it wasn't relaxed in that state.", "r²SCAN": 0.12, "PBEsol": -0.01, "RPBE": -0.06}, {"member": "S in place of Ru, with one Ru vacancy", "note": "In the perfect crystal its lowest form is Al on Ru, S on Al and an empty site of Ru, which in r²SCAN is 0.98 eV under the lowest listed one with no antisite. For S in place of Ru, with one Ru vacancy, at the interface: the host can rebuild around it into a structure that is 1.09 eV lower in r²SCAN, at the relaxations' settings. That was set aside, so its forms here are only metastable, and a route through rebuilt ones might have a lower top. For S in place of Ru, with one Ru vacancy, at the interface: its route along [001] passes a form with an atom on another element's site, and such routes weren't sought systematically. For S in place of Ru, with one Ru vacancy, in the perfect crystal: its lowest form has an atom on another element's site, and might come apart. Such forms weren't sought systematically, so other cells may have one that was missed. In r²SCAN, at the relaxations' settings, it lies 0.37 eV under the lowest relaxed form with none, from which its barriers would be that much lower. For S in place of Ru, with one Ru vacancy, in the perfect crystal: its route in any direction passes a form with an atom on another element's site, and such routes weren't sought systematically.", "r²SCAN": 1.36, "PBEsol": 1.19, "RPBE": 1.33}, {"member": "Cl in place of Ru, with one Ru vacancy", "note": "For Cl in place of Ru, with one Ru vacancy, at the interface: the host can rebuild around it into a structure that is 0.33 eV lower in r²SCAN, at the relaxations' settings. That was set aside, so its forms here are only metastable, and a route through rebuilt ones might have a lower top.", "r²SCAN": 1.24, "PBEsol": 1.01, "RPBE": 1.04}, {"member": "the Ru vacancy", "r²SCAN": -0.07, "PBEsol": -0.03, "RPBE": -0.04}], "agreement": {"margin": 0.05, "all methods": {"on_each_member's_sign": {"agree": 2, "disagree": 1, "too_close_to_tell": 1}, "on_each_pair's_order": {"agree": 5, "disagree": 0, "too_close_to_tell": 1}}, "PBEsol against r²SCAN": {"on_each_member's_sign": {"agree": 2, "disagree": 0, "too_close_to_tell": 2}, "on_each_pair's_order": {"agree": 5, "disagree": 0, "too_close_to_tell": 1}, "mean_difference": -0.123, "mean_absolute_difference_as_percent_of_the_mean_size": 20.4, "mean_absolute_difference_in_changes_between_members_as_percent_of_their_mean_size": 15.7}, "RPBE against r²SCAN": {"on_each_member's_sign": {"agree": 2, "disagree": 1, "too_close_to_tell": 1}, "on_each_pair's_order": {"agree": 5, "disagree": 0, "too_close_to_tell": 1}, "mean_difference": -0.095, "mean_absolute_difference_as_percent_of_the_mean_size": 15.8, "mean_absolute_difference_in_changes_between_members_as_percent_of_their_mean_size": 15.5}}}, {"quantity": "activation energy of that mover's dilute flux in the easiest direction less the perfect crystal's, in eV (with the segregation energy counted)", "methods_and_checks": [{"for": ["the Al vacancy", "the Ru vacancy"], "about": "r²SCAN forms and saddles in the DFT code, from a learned potential's search, with the other methods as single points on those structures, scaled to their own lattices. They're at 0 K, with one defect in a small periodic cell. Each migration barrier counts from the lowest state in its own cell, so an interface that binds the mover can have a higher one than the crystal and still carry more. A migration barrier leaves out the cost of forming the defect. Antisites weren't sought beside a guest, while one of the host's own defects stands for any small group that was found with that atom less or more. Guests weren't tried inside the liner or cap. This sort missed its lab check, of activation energies along wires' interfaces. Differences between liners or caps were off by 0.39 eV, or 128% of their measured size. Real liners and caps are often amorphous, and ours are crystals. "}, {"for": ["S in place of Ru, with one Ru vacancy", "Cl in place of Ru, with one Ru vacancy"], "about": "r²SCAN forms and saddles in the DFT code, from a learned potential's search, with the other methods as single points on those structures, scaled to their own lattices. They're at 0 K, with one defect in a small periodic cell. Each migration barrier counts from the lowest state in its own cell, so an interface that binds the mover can have a higher one than the crystal and still carry more. A migration barrier leaves out the cost of forming the defect. Antisites weren't sought beside a guest, while one of the host's own defects stands for any small group that was found with that atom less or more. Guests weren't tried inside the liner or cap. This sort missed its lab check, of activation energies along wires' interfaces. Differences between liners or caps were off by 0.39 eV, or 128% of their measured size. Real liners and caps are often amorphous, and ours are crystals. The perfect crystal's energy, from which a segregation energy counts, is corrected to a cell of 432 sites, by r²SCAN's change there, in every method. "}], "members": [{"member": "the Al vacancy", "note": "At the interface its lowest form is Ru on Al and an empty site of Ru, which in r²SCAN is 1.27 eV under the lowest listed one with no antisite. In the perfect crystal its lowest form is Ru on Al and an empty site of Ru, which in r²SCAN is 0.76 eV under the lowest listed one with no antisite. For the Al vacancy, at the interface: the host can rebuild around it into a structure that is 1.31 eV lower in r²SCAN, at the relaxations' settings. That was set aside, so its forms here are only metastable, and a route through rebuilt ones might have a lower top. For the Al vacancy, in the perfect crystal: the final single point at its lowest form is magnetic, which lowers it by 0.44 eV in r²SCAN, 0.11 eV in PBEsol and 0.19 eV in RPBE, and it wasn't relaxed in that state. For the Al vacancy, in the perfect crystal: the final single point at its highest point in any direction is magnetic, which lowers it by 0.10 eV in r²SCAN, and it wasn't relaxed in that state.", "r²SCAN": -0.65, "PBEsol": -0.86, "RPBE": -0.85}, {"member": "S in place of Ru, with one Ru vacancy", "note": "In the perfect crystal its lowest form is Al on Ru, S on Al and an empty site of Ru, which in r²SCAN is 0.98 eV under the lowest listed one with no antisite. For S in place of Ru, with one Ru vacancy, at the interface: the host can rebuild around it into a structure that is 1.09 eV lower in r²SCAN, at the relaxations' settings. That was set aside, so its forms here are only metastable, and a route through rebuilt ones might have a lower top. For S in place of Ru, with one Ru vacancy, at the interface: its route along [001] passes a form with an atom on another element's site, and such routes weren't sought systematically. For S in place of Ru, with one Ru vacancy, in the perfect crystal: its lowest form has an atom on another element's site, and might come apart. Such forms weren't sought systematically, so other cells may have one that was missed. In r²SCAN, at the relaxations' settings, it lies 0.37 eV under the lowest relaxed form with none, from which its barriers would be that much lower. For S in place of Ru, with one Ru vacancy, in the perfect crystal: its route in any direction passes a form with an atom on another element's site, and such routes weren't sought systematically.", "r²SCAN": 0.3, "PBEsol": 0.11, "RPBE": 0.2}, {"member": "Cl in place of Ru, with one Ru vacancy", "note": "For Cl in place of Ru, with one Ru vacancy, at the interface: the host can rebuild around it into a structure that is 0.33 eV lower in r²SCAN, at the relaxations' settings. That was set aside, so its forms here are only metastable, and a route through rebuilt ones might have a lower top.", "r²SCAN": -0.4, "PBEsol": -0.68, "RPBE": -0.41}, {"member": "the Ru vacancy", "r²SCAN": -0.21, "PBEsol": -0.21, "RPBE": -0.19}], "agreement": {"margin": 0.05, "all methods": {"on_each_member's_sign": {"agree": 4, "disagree": 0}, "on_each_pair's_order": {"agree": 6, "disagree": 0}}, "PBEsol against r²SCAN": {"on_each_member's_sign": {"agree": 4, "disagree": 0}, "on_each_pair's_order": {"agree": 6, "disagree": 0}, "mean_difference": -0.17, "mean_absolute_difference_as_percent_of_the_mean_size": 43.6, "mean_absolute_difference_in_changes_between_members_as_percent_of_their_mean_size": 28.3}, "RPBE against r²SCAN": {"on_each_member's_sign": {"agree": 4, "disagree": 0}, "on_each_pair's_order": {"agree": 6, "disagree": 0}, "mean_difference": -0.0725, "mean_absolute_difference_as_percent_of_the_mean_size": 21.2, "mean_absolute_difference_in_changes_between_members_as_percent_of_their_mean_size": 24.7}}}]}